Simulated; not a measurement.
{"formula": "Ba6P3Br2Cl", "space_group": "P-3m1", "property": "band gap", "method": {"name": "HSE06, without phonons or spin–orbit coupling, but for the values that name the coupling", "program": "dft", "known_error": "In our tests on 150 semiconductors to which it gave 1 to 4 eV, HSE06 missed the measured gap by 0.3 eV on average, and was up to about 1 eV too narrow in ionic ones."}, "values": {"band_gap_eV": 1.86, "gap_type": "direct", "valence_top_at": "M", "conduction_bottom_at": "M", "least_direct_gap_eV": 1.86, "band_gap_with_spin_orbit_eV": 1.84}, "structure": {"cell": {"a": 4.666, "c": 23.004}, "sites": [["Ba", "2c", 0, 0, 0.2661], ["Ba", "2d", "1/3", "2/3", 0.073], ["Ba", "2d", "1/3", "2/3", 0.5881], ["P", "1a", 0, 0, 0], ["P", "2d", "1/3", "2/3", 0.339], ["Br", "2d", "1/3", "2/3", 0.8305], ["Cl", "1b", 0, 0, 0.5]], "relaxed_in": "r²SCAN+rVV10", "starting_structure": "a guess, made by putting other elements into another crystal's structure, and relaxing or resizing it with learned potentials"}, "ground_state": {"method": "r²SCAN+rVV10", "program": "dft", "energy_above_hull_meV_per_atom": 0, "band_gap_eV": 1.37, "magnetic_order": "none"}, "notes_on_the_results": {"notes": ["The gap with spin–orbit coupling is HSE06's, less the 0.02 eV that the coupling takes from the gap in r²SCAN on this structure."]}, "run_times": {"this_property": ["HSE06 single point with band energies (12 atoms, 36 k-points, bands at 3 k-points): 15 s on 16 vCPUs (AMD EPYC).", "r²SCAN single point, 2 runs (12 atoms): 7 s (25 k-points) and 16 s (144 k-points) on 4 vCPUs (Intel Xeon).", "r²SCAN single point with band energies, 2 runs (12 atoms, 25 k-points): 18 s (bands at 30 k-points) and 23 s (bands at 38 k-points) on 4 vCPUs (Intel Xeon).", "r²SCAN+SOC single point with band energies (12 atoms, 25 k-points, with a search for the band edges over many further k-points): 7 s on 16 vCPUs (AMD EPYC).", "Together these used 10 vCPU-minutes.", "Of these, the runs added for a study of the band edges with spin–orbit coupling (methods run: r²SCAN, r²SCAN+SOC) used 6.1 vCPU-minutes.", "A calculation may also rest on runs that weren't added for it."]}}